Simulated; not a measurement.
{"property": "energy of slip along a plane", "host": "Ag3Sn", "host_structure": "D0a", "slip": "slip by [1 0 0] on (0 1 0)", "series": ["The slip by [1 0 0] on (0 1 0) in D0a crystals", "Slip in D0a Ag3Sn"], "definition": "It's the generalised stacking-fault energy: the excess over the perfect crystal, for each unit of area, as the crystal above a plane slips on that below. Its highest value is the unstable fault energy, and isn't a dislocation's Peierls barrier. On the straight path the atoms and the cell relax only along the normal. Its second half mirrors its first. On the free path they also relax sideways, at right angles to the vector. No atom relaxes along the vector, and the plane keeps its smallest cell, so a lower route may exist. This slip was chosen for its wide gap and short vector, and needn't be one that the crystal uses. Where the plane has unlike gaps between its layers of atoms, the curve is for one of them, which the structure shows.", "method": "r²SCAN, with plane waves and PAW, in a leaning periodic cell of 40 atoms with no vacuum, and one slip plane in its 24 Å. The learned potential PET-MAD mapped 187 shifts, up to 2.1 Å to either side of the straight path. Its lowest route gave the free path's starts. The plane waves faded out smoothly about a cutoff of 420 eV, with Gaussian smearing of 0.2 eV, and energies are taken to zero width. It was relaxed on 11×9×3 k-points, and its energy is on 16×14×4. The DFT code's search for lower electronic states ran on each final structure, on the coarser mesh, and included magnetic ones. PBEsol, RPBE and LDA repeated the highest points as single points on r²SCAN's structures, at 330, 330 and 330 eV. The structures were scaled by 0.988 for PBEsol, 1.025 for RPBE and 0.976 for LDA, which brings the pure host to that functional's own volume. There is no spin–orbit coupling, and no vibration or temperature. Neighbours are listed out to 3.60 Å, or to 1.22 times the nearest one's distance if that is more.", "known_errors": "The energy of slip hasn't been checked against measurements. Cells half as long again moved six curves' tops by 0.3% on average. A search on a wider grid, with about four times the points, found no lower unbroken path for any of 20 curves drawn at random.", "geometry_r2SCAN": {"vector_in_the_printed_cells_ang": [0.0, 6.031, 0.0], "its_length_ang": 6.031, "gap_between_the_atomic_planes_ang": 2.403}, "straight_path": {"highest_energy_mJ_per_m2": {"r2SCAN": 388, "PBEsol": 419, "RPBE": 304, "LDA": 441}, "agreement": "The methods agree on the sign. They span 137, or 35% of their mean size.", "its_share_of_the_vector": 0.27, "steepest_slope_r2SCAN_GPa": 3.84, "curve_r2SCAN": {"share_of_the_vector": [0.062, 0.125, 0.188, 0.25, 0.27, 0.312, 0.375, 0.438, 0.5], "energy_mJ_per_m2": [71.0, 211, 328, 384, 388, 371, 286, 166, 104], "restoring_stress_GPa": [3.33, 3.66, 2.36, 0.57, -0.01, -1.3, -2.96, -2.88, 0.0], "expansion_along_the_normal_ang": [0.05, 0.16, 0.25, 0.29, 0.29, 0.27, 0.2, 0.1, 0.05], "shortest_distance_across_the_plane_ang": ["Ag–Ag 2.83", "Ag–Sn 2.80", "Ag–Sn 2.80", "Ag–Ag 2.80", "Ag–Ag 2.80", "Ag–Ag 2.80", "Ag–Ag 2.79", "Ag–Ag 2.82", "Ag–Ag 2.93"]}, "at_the_highest_point_r2SCAN": {"on_the_coarser_mesh_mJ_per_m2": 389, "nearest_inequivalent_atoms": [{"element": "Ag", "height_ang": -3.74, "neighbours_ang": "2 Ag at 2.956, 2 Ag at 2.966, 2 Ag at 2.974, 1 Sn at 2.985, 1 Sn at 2.996, 2 Sn at 3.016, 2 Ag at 3.052", "bader_charge_e": -0.07}, {"element": "Sn", "height_ang": -1.35, "neighbours_ang": "1 Ag at 2.815, 1 Ag at 2.964, 1 Ag at 2.973, 3 Ag at 2.982, 2 Ag at 3.016, 2 Ag at 3.032, 1 Sn at 3.505", "bader_charge_e": 0.22}, {"element": "Ag", "height_ang": -1.34, "neighbours_ang": "1 Ag at 2.803, 2 Ag at 2.956, 1 Ag at 2.961, 1 Ag at 2.970, 1 Sn at 2.983, 2 Sn at 3.016, 2 Ag at 3.052, 1 Ag at 3.527", "bader_charge_e": -0.06}, {"element": "Ag", "height_ang": -1.32, "neighbours_ang": "1 Ag at 2.803, 1 Ag at 2.956, 1 Ag at 2.969, 1 Ag at 2.975, 1 Sn at 2.976, 1 Sn at 2.981, 1 Ag at 3.011, 1 Ag at 3.021, 1 Sn at 3.032, 1 Ag at 3.052, 1 Ag at 3.438, 1 Ag at 3.539", "bader_charge_e": -0.06}, {"element": "Ag", "height_ang": -1.32, "neighbours_ang": "1 Sn at 2.815, 2 Ag at 2.958, 1 Ag at 2.974, 1 Sn at 2.976, 1 Sn at 2.981, 1 Ag at 3.011, 1 Ag at 3.021, 1 Sn at 3.032, 1 Ag at 3.052, 1 Ag at 3.438, 1 Ag at 3.545", "bader_charge_e": -0.11}, {"element": "Ag", "height_ang": 1.35, "neighbours_ang": "1 Ag at 2.803, 2 Ag at 2.956, 1 Ag at 2.961, 1 Ag at 2.970, 1 Sn at 2.983, 2 Sn at 3.016, 2 Ag at 3.052, 1 Ag at 3.527", "bader_charge_e": -0.06}], "cell_ang": [[5.199, 0.0, 0.0], [0.0, 6.031, 0.0], [0.0, 1.628, 24.321]], "atoms_ang": ["Ag 1.695 6.031 1.102", "Ag 4.350 1.505 1.100", "Ag 4.350 4.526 1.100", "Sn 1.721 3.016 1.104", "Ag 3.503 3.016 3.502", "Ag 0.849 1.510 3.507", "Ag 0.849 4.521 3.506", "Sn 3.477 6.031 3.506", "Ag 1.695 6.031 5.914", "Ag 4.350 1.505 5.898", "Ag 4.350 4.526 5.910", "Sn 1.721 3.016 5.919", "Ag 3.503 3.016 8.311", "Ag 0.849 1.510 8.334", "Ag 0.849 4.521 8.333", "Sn 3.477 6.031 8.309", "Ag 1.695 1.628 11.003", "Ag 4.350 3.134 10.981", "Ag 4.350 6.155 10.982", "Sn 1.721 4.644 11.006", "Ag 3.503 4.644 13.400", "Ag 0.849 3.139 13.417", "Ag 0.849 6.149 13.405", "Sn 3.477 1.628 13.396", "Ag 1.695 1.628 15.813", "Ag 4.350 3.134 15.808", "Ag 4.350 6.155 15.808", "Sn 1.721 4.644 15.809", "Ag 3.503 4.644 18.212", "Ag 0.849 3.139 18.215", "Ag 0.849 6.149 18.214", "Sn 3.477 1.628 18.210", "Ag 1.695 1.628 20.618", "Ag 4.350 3.134 20.617", "Ag 4.350 6.155 20.615", "Sn 1.721 4.644 20.615", "Ag 3.503 4.644 23.018", "Ag 0.849 3.139 23.019", "Ag 0.849 6.149 23.020", "Sn 3.477 1.628 23.020"]}}, "free_path": {"highest_energy_mJ_per_m2": {"r2SCAN": 247, "PBEsol": 265, "RPBE": 190, "LDA": 283}, "agreement": "The methods agree on the sign. They span 93, or 38% of their mean size.", "its_share_of_the_vector": 0.38, "curve_r2SCAN": {"share_of_the_vector": [0.062, 0.125, 0.188, 0.25, 0.312, 0.375, 0.438, 0.5, 0.562, 0.625, 0.688, 0.75, 0.812, 0.875, 0.938], "energy_mJ_per_m2": [64.2, 158, 172, 155, 222, 247, 164, 99.2, 164, 247, 222, 155, 172, 158, 64.2], "restoring_stress_GPa": [2.72, 1.76, -0.86, 0.76, 1.97, -1.01, -2.7, 0.0, 2.71, 1.02, -1.97, -0.76, 0.87, -1.76, -2.73], "expansion_along_the_normal_ang": [0.05, 0.11, 0.1, 0.08, 0.14, 0.16, 0.1, 0.05, 0.1, 0.16, 0.14, 0.08, 0.1, 0.11, 0.05], "move_to_the_side_ang": [-0.1, -0.34, -0.69, -0.83, -0.66, -0.29, 0.0, 0.11, 0.0, -0.29, -0.66, -0.82, -0.69, -0.34, -0.1], "shortest_distance_across_the_plane_ang": ["Ag–Ag 2.86", "Ag–Ag 2.88", "Ag–Ag 2.87", "Ag–Ag 2.94", "Ag–Ag 2.87", "Ag–Ag 2.87", "Ag–Ag 2.83", "Ag–Ag 2.91", "Ag–Ag 2.83", "Ag–Ag 2.87", "Ag–Ag 2.87", "Ag–Ag 2.95", "Ag–Ag 2.87", "Ag–Ag 2.88", "Ag–Ag 2.86"]}, "at_the_highest_point_r2SCAN": {"on_the_coarser_mesh_mJ_per_m2": 249, "nearest_inequivalent_atoms": [{"element": "Sn", "height_ang": -1.28, "neighbours_ang": "1 Ag at 2.922, 1 Ag at 2.932, 1 Ag at 2.947, 2 Ag at 2.960, 1 Ag at 2.979, 2 Ag at 3.017, 1 Ag at 3.038, 1 Ag at 3.055, 1 Sn at 3.114", "bader_charge_e": 0.22}, {"element": "Ag", "height_ang": -1.2, "neighbours_ang": "1 Ag at 2.868, 1 Ag at 2.916, 1 Ag at 2.950, 1 Sn at 2.960, 1 Ag at 2.966, 1 Sn at 2.979, 1 Ag at 2.991, 1 Ag at 3.011, 1 Ag at 3.021, 1 Sn at 3.055, 1 Ag at 3.057", "bader_charge_e": -0.06}, {"element": "Ag", "height_ang": -1.19, "neighbours_ang": "1 Ag at 2.868, 1 Ag at 2.950, 2 Ag at 2.967, 1 Sn at 2.979, 1 Ag at 3.007, 2 Sn at 3.017, 1 Ag at 3.034, 1 Ag at 3.039, 1 Ag at 3.057, 1 Ag at 3.548", "bader_charge_e": -0.06}, {"element": "Ag", "height_ang": -1.18, "neighbours_ang": "1 Ag at 2.915, 1 Sn at 2.922, 2 Ag at 2.968, 1 Sn at 2.979, 1 Sn at 2.993, 1 Ag at 3.005, 1 Ag at 3.011, 1 Ag at 3.021, 1 Sn at 3.038, 1 Ag at 3.039, 1 Ag at 3.549", "bader_charge_e": -0.09}, {"element": "Ag", "height_ang": 1.27, "neighbours_ang": "1 Ag at 2.916, 1 Sn at 2.922, 2 Ag at 2.968, 1 Sn at 2.979, 1 Sn at 2.993, 1 Ag at 3.005, 1 Ag at 3.011, 1 Ag at 3.021, 1 Sn at 3.038, 1 Ag at 3.039, 1 Ag at 3.548", "bader_charge_e": -0.09}, {"element": "Ag", "height_ang": 1.28, "neighbours_ang": "1 Ag at 2.868, 1 Ag at 2.950, 2 Ag at 2.967, 1 Sn at 2.979, 1 Ag at 3.006, 2 Sn at 3.017, 1 Ag at 3.034, 1 Ag at 3.039, 1 Ag at 3.058, 1 Ag at 3.549", "bader_charge_e": -0.06}], "cell_ang": [[5.199, 0.0, 0.0], [0.0, 6.031, 0.0], [0.292, 2.262, 24.19]], "atoms_ang": ["Ag 1.771 6.031 1.108", "Ag 4.431 1.505 1.110", "Ag 4.429 4.526 1.110", "Sn 1.802 3.016 1.111", "Ag 3.579 3.016 3.511", "Ag 0.936 1.510 3.512", "Ag 0.924 4.521 3.517", "Sn 3.552 6.031 3.514", "Ag 1.761 6.031 5.922", "Ag 4.437 1.505 5.886", "Ag 4.440 4.526 5.921", "Sn 1.803 3.016 5.949", "Ag 3.548 3.016 8.363", "Ag 0.887 1.510 8.351", "Ag 0.908 4.521 8.376", "Sn 3.541 6.031 8.271", "Ag 2.100 2.262 10.839", "Ag 4.762 3.767 10.850", "Ag 4.740 6.788 10.826", "Sn 2.107 5.277 10.931", "Ag 3.887 5.277 13.279", "Ag 1.212 3.772 13.316", "Ag 1.208 6.783 13.280", "Sn 3.846 2.262 13.253", "Ag 2.070 2.262 15.691", "Ag 4.712 3.767 15.690", "Ag 4.724 6.788 15.685", "Sn 2.097 5.277 15.688", "Ag 3.878 5.277 18.093", "Ag 1.218 3.772 18.092", "Ag 1.220 6.783 18.091", "Sn 3.847 2.262 18.091", "Ag 2.065 2.262 20.495", "Ag 4.721 3.767 20.496", "Ag 4.722 6.788 20.494", "Sn 2.094 5.277 20.493", "Ag 3.876 5.277 22.897", "Ag 1.220 3.772 22.896", "Ag 1.220 6.783 22.898", "Sn 3.847 2.262 22.899"]}}, "perfect_crystal_r2SCAN": {"space_group": "Pmmn (59)", "unstrained_cell_to_which_the_indices_refer": {"a_ang": 6.031, "b_ang": 4.806, "c_ang": 5.199, "alpha": 90.0, "beta": 90.0, "gamma": 90.0}, "bulk_modulus_at_fixed_shape_and_sites_GPa": 89, "atoms": [{"element": "Ag", "neighbours_ang": "2 Ag at 2.956, 4 Ag at 2.962, 2 Sn at 2.992, 2 Sn at 3.016, 2 Ag at 3.052", "bader_charge_e": -0.07}, {"element": "Ag", "neighbours_ang": "2 Ag at 2.942, 1 Ag at 2.956, 2 Ag at 2.962, 2 Sn at 2.967, 1 Sn at 2.981, 1 Ag at 3.011, 1 Ag at 3.021, 1 Sn at 3.032, 1 Ag at 3.052", "bader_charge_e": -0.08}, {"element": "Sn", "neighbours_ang": "4 Ag at 2.967, 2 Ag at 2.981, 2 Ag at 2.992, 2 Ag at 3.016, 2 Ag at 3.032", "bader_charge_e": 0.24}]}, "run_times": ["r²SCAN relaxation of the perfect crystal, in the DFT code (8 atoms): 128 s on 8 vCPUs (AMD EPYC).", "a search of paths of slip on the learned potential PET-MAD (24 atoms): 39 s on 16 vCPUs (AMD EPYC).", "r²SCAN single points of the perfect crystal, in the DFT code (40 atoms): 489 s on 8 vCPUs (AMD EPYC 9755).", "r²SCAN relaxations and single points along a slip, in the DFT code, 25 runs (40 atoms): 1,164 to 5,243 s each on 16 vCPUs (AMD EPYC 9755, Intel Xeon 6975P-C, Intel Xeon Platinum 8259CL, Intel Xeon Platinum 8488C).", "PBEsol search for the perfect crystal's volume, in the DFT code (8 atoms): 130 s on 8 vCPUs (Intel Xeon).", "PBEsol single points on r²SCAN's structures, in the DFT code (40 atoms): 1,464 s on 16 vCPUs (AMD EPYC 9755).", "RPBE search for the perfect crystal's volume, in the DFT code (8 atoms): 68 s on 8 vCPUs (AMD EPYC).", "RPBE single points on r²SCAN's structures, in the DFT code (40 atoms): 47 s on one H100.", "LDA search for the perfect crystal's volume, in the DFT code (8 atoms): 42 s on 8 vCPUs (AMD EPYC).", "LDA single points on r²SCAN's structures, in the DFT code (40 atoms): 1,253 s on 16 vCPUs (AMD EPYC 9755)."]}